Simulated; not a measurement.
{"formula": "AuSiF6", "space_group": "P-1", "property": "refractive index and optical absorption", "method": {"name": "r²SCAN by independent particles, moved to HSE06's gap, without excitons, local fields, phonons or spin–orbit coupling", "program": "dft", "known_error": "We have no test on magnets, and in our tests on 54 other crystals with direct gaps over 1.2 eV, it missed the refractive index measured below the gap by 3% on average."}, "notes": ["In a magnet one shift for all transitions is crude, and those within an ion's own shell, which colour many such crystals, are missing. Local fields would lower the index and the absorption most for light polarised perpendicular to its layers. In our tests on four layered semiconductors, that index less the one within the layers was 0.2 to 0.6 too high, so a large birefringence may be half the real one, and a small one many times too small or of the wrong sign. If p, d or f levels of Au form a band edge, spin–orbit coupling mixes them, which can brighten a weak or forbidden transition, though not one that parity forbids, and can shrink the spread between polarisations.", "Spin–orbit coupling, which is left out, narrows the band gap by an estimated 0.13 eV, and may move the onsets by as much.", "The onsets share the error of HSE06's gap. We have no test on such magnets, and in our tests on 44 magnetic insulators of 3d metals HSE06 missed the measured gap by 0.7 eV on average.", "The remaining notes are on the crystal's structure and ground state.", "With spin–orbit coupling a gap in r²SCAN is usually too narrow, so it needn't be nearer the real one than the gap without.", "r²SCAN can choose the wrong magnetic order, or give one to a crystal that really has none."], "caution": "The crystal's structure or ground state is in some doubt; see the notes after the results.", "structure": {"cell": {"a": 4.813, "b": 5.432, "c": 5.123, "alpha": 66.88, "beta": 89.76, "gamma": 58.04}, "sites": [["Au", "1a", 0, 0, 0], ["Si", "1f", 0.5, 0, 0.5], ["F", "2i", 0.1296, 0.1753, 0.2501], ["F", "2i", 0.2623, 0.1602, 0.7162], ["F", "2i", 0.4837, 0.3345, 0.3256]], "relaxed_in": "r²SCAN", "starting_structure": "a guess, made by putting other elements into a known structure and scaling its cell"}, "values": {"refractive_index_at_long_wavelengths": 1.57, "electronic_permittivity": 2.45, "refractive_index_at_589_nm": 1.59, "refractive_index_at_589_nm_by_polarisation": {"at 62° from b": 1.49, "at 12° from c": 1.62, "at 24° from a": 1.65}, "birefringence_at_long_wavelengths": 0.138, "birefringence_at_589_nm": 0.159, "abbe_number": 33, "onset_of_direct_absorption_at_1_per_μm_eV": 3.25, "onset_above_band_gap_eV": 0.01, "onset_of_direct_absorption_at_10_per_μm_eV": 5.03, "direct_absorption_at_589_nm_per_μm": 0, "efficiency_of_an_ideal_solar_cell_0.5_μm_thick_by_direct_absorption_percent": 0.7}, "ground_state": {"method": "r²SCAN", "program": "dft", "energy_above_hull_meV_per_atom": 54, "magnetic_order": "antiferromagnetic"}, "notes_on_the_results": {"notes": ["Every transition is moved up by 1.62 eV, which makes the least direct gap 3.25 eV, as in HSE06. That is also its band gap, to within 0.02 eV.", "The transition across r²SCAN's least direct gap is forbidden or nearly so: its Kane energy 2|p|²/m is under 0.01 eV. No transition at that point up to 3.0 eV higher has a mean Kane energy of 1 eV.", "Some polarisation reaches 1 per μm at 3.25 eV, and each has done so by 3.71 eV. But they don't all reach it at once until 6.43 eV.", "Up to 10 eV, the mean ε₂, smoothed, has peaks of 1.6 at 5.2 eV, 1.1 at 6.9 eV, 1.1 at 9.0 eV and 1.1 at 9.5 eV.", "The remaining notes are on the crystal's structure and ground state.", "The crystal's relaxation moved far from the starting structure.", "Without a U, the gap in r²SCAN of a compound with moments on an open d shell can be several times too narrow."]}, "run_times": {"this_property": ["HSE06 single point with band energies (16 atoms, 40 k-points, bands at 8 k-points, spin-polarised): 44 s on 16 vCPUs (AMD EPYC).", "r²SCAN single point with independent-particle optics, 2 runs (16 atoms, 192 k-points, spin-polarised): 20 s (1 k-point for the optics, 23 empty bands) and 5.2 min (46 empty bands) on 16 vCPUs (AMD EPYC).", "Together these used 1.7 vCPU-hours."]}}